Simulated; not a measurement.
{"material": "Fd-3m ZnGa₂O₄(100) on Pm-3m KMnF₃(100)", "family": "junctions of semiconductors and insulators", "design": {"substrate": "KMnF3", "film": "ZnGa2O4", "fit": 1}, "method": "One abrupt interface between two stoichiometric slabs in vacuum, at 0 K, with the film strained to the substrate. Indices are on the axes of each space group's standard setting. Each crystal was relaxed beforehand in r²SCAN+rVV10 in VASP. The learned potential PET-MAD ranked its faces and endings, and with D3 chose the arrangement, and but for magnetic metals and some other magnets set the film's thinning and inner displacements and each slab's far face, which DFT holds as they are. r²SCAN+rVV10 in our DFT code (PAW, 480 eV, dipole correction) relaxed up to 6 Å on each side of the interface, and the same atoms of each slab alone, for up to three pairs of endings. The values are those of the pair with the highest work of separation less the cost of its two cuts, which is the potential's less what the bare slabs gain in DFT. Band edges are those of the unstrained bulk crystals in HSE06, plus any spin–orbit shift from r²SCAN in VASP, lined up by the atoms' potentials in each slab's middle, and followed to the interface along any field there.", "check_against_measurements": {"summary": "The valence offsets were compared with published measurements on 103 pairs, whatever face was measured, and the conduction offsets on 40, many of them derived from measured gaps. They were 0.91 and 0.93 eV off (root mean square). Half of the valence offsets were within 0.38 eV, but 19 missed by over 1 eV, and the worst by 3.9 eV. Sorted afterwards, those with a face that is said to be made neutral by a partly filled plane, or with a warning of a field, did no better than predicting no change, and those with a gap of over 6 eV were about 1.2 eV off. The work and the dipole are unchecked. About a fifth of the library was added after this comparison: most of its magnets, ordered alloys and semimetals, every crystal of over 24 atoms, and those with Pr, Nd or a noble gas.", "properties": {"valence offset": {"bar": "missed, with a mean error in a change of 0.92 eV, against a bar of 0.35 and 1.76 for predicting no change", "least_change_taken_as_resolved": "0.95 eV"}, "conduction offset": {"bar": "missed, with a mean error in a change of 0.70 eV, against a bar of 0.35 and 1.42 for predicting no change", "least_change_taken_as_resolved": "0.95 eV"}}}, "known_limit": "Our DFT code often warns that a k-mesh, which is shifted off Γ, lacks the crystal's symmetry. For 107 bulk crystals with that warning, the HSE06 gaps were within 0.1 eV of VASP's. Its effect on the slabs is untested.", "warnings": ["HSE06 can miss a magnet's gap by over 1 eV. It makes those of iron(III)'s and chromium(III)'s oxides too wide, and those of manganese(II)'s compounds too narrow.", "Nothing tests how far the two crystals would react in time, or whether this interface could be grown. Other faces, endings or oxygen contents can give very different values."], "caution": "Some of these results are doubtful; see the notes after them.", "substrate": {"formula": "KMnF3", "space_group": "Pm-3m", "lattice_lengths_A": [4.153, 4.153, 4.153], "face": "(100)", "cells_in_the_ending": 1, "outer_planes_before_relaxing": "Mn₂F₄, K₂F₂ at 2.1 Å", "on_the_relaxed_bare_face": "each element's outermost atom lies at a depth of 0.0 Å for Mn, 0.0 Å for F and 2.0 Å for K", "space_group_note": "The group is that without the spins. The cell was relaxed in a magnetic order of lower symmetry.", "hse06_gap_eV": 5.08, "r2scan_rvv10_gap_without_spin_orbit_coupling_eV": 3.21, "spin_orbit_coupling_included": false, "bare_ionisation_energy_eV": 5.78, "bare_electron_affinity_eV": 0.71}, "film": {"formula": "ZnGa2O4", "space_group": "Fd-3m", "lattice_lengths_A": [8.322, 8.322, 8.322], "face": "(100)", "cells_in_the_ending": 1, "outer_planes_before_relaxing": "GaO₂, Zn at 1.1 Å, Ga₂O₄ at 2.2 Å (the cut goes through a plane of Ga₂O₄, and leaves it partly filled, with GaO₂)", "on_the_relaxed_bare_face": "each element's outermost atom lies at a depth of 0.0 Å for O, 0.4 Å for Ga and 1.1 Å for Zn", "note": "The lattice lengths are the unstrained crystal's, and the bare levels the strained film's.", "hse06_gap_eV": 4.42, "r2scan_rvv10_gap_without_spin_orbit_coupling_eV": 3.2, "spin_orbit_coupling_included": true, "bare_ionisation_energy_eV": 9.75, "bare_electron_affinity_eV": 5.33}, "fit": "1 cell of ZnGa₂O₄(100) on 1 of KMnF₃(100), with [01-1] along [011], in 34.5 Å² and 113 atoms; the film is strained by −0.2% and −0.2% in the plane and +0.3% along its normal", "values": {"valence_offset_eV": -2.03, "conduction_offset_eV": -2.68, "work_of_separation_J_per_m2": 1.35, "shortest_distance_across_A": 1.88, "interface_dipole_eV": 1.94, "alignment": "staggered (type II), with the lower conduction edge in ZnGa₂O₄ and the higher valence edge in KMnF₃"}, "standard_errors": {}, "definitions": {"valence_offset_eV": "The film's valence edge less the substrate's.", "conduction_offset_eV": "The film's conduction edge less the substrate's.", "work_of_separation_J_per_m2": "The energy to part the interface into two relaxed slabs, with the film still strained.", "shortest_distance_across_A": "The shortest distance between an atom of the substrate and one of the film.", "interface_dipole_eV": "How far joining raises the film's levels against the substrate's, from where a common vacuum level puts them."}, "search": ["the learned potential PET-MAD, with D3's dispersion, relaxed 32 placings of 4 pairs of endings, and has a work of separation of 1.61 J/m² for this one", "KMnF₃ ends, before relaxing and in one cell of its face, in Mn₂F₄, K₂F₂ at 2.1 Å", "ZnGa₂O₄ ends, before relaxing and in one cell of its face, in GaO₂, Zn at 1.1 Å, Ga₂O₄ at 2.2 Å (the cut goes through a plane of Ga₂O₄, and leaves it partly filled, with GaO₂)", "the potential has no spin, and was given Zn in place of Mn"], "other_endings": ["in the same DFT with ZnGa₂O₄ ending in another arrangement of the same planes, which ranks 0.29 J/m² behind: valence offset −2.79 eV, conduction offset −3.45 eV, dipole +0.49 eV and work of separation 1.05 J/m², with a bare ionisation energy of 9.07 eV for ZnGa₂O₄ and Ga–F nearest across (its joined cell's furthest atom, of Zn, moved 0.56 Å; less sure, for a field in a slab)", "in the same DFT with KMnF₃ ending in K₂F₂, Mn₂F₄ at 2.1 Å and ZnGa₂O₄ ending in another arrangement of the same planes, which ranks 0.69 J/m² behind: valence offset −2.25 eV, conduction offset −2.91 eV, dipole +1.73 eV and work of separation 0.76 J/m², with a bare ionisation energy of 5.08 eV for KMnF₃, a bare ionisation energy of 9.07 eV for ZnGa₂O₄ and Ga–F nearest across (its joined cell's furthest atom, of Zn, moved 0.61 Å; less sure, for a field in a slab)"], "bonding": "shortest distance across 1.88 Å (Ga–F, the film's atom first); contacts within 1.17 times their covalent radii and 0.7 Å of both atoms' shortest: Ga–F 2.9 per nm² at 1.88 Å, O–Mn 5.8 per nm² at 1.99–2.02 Å", "magnetism": ["bulk KMnF₃ is antiferromagnetic, with 4.6 µB on Mn, which came lowest from 4 collinear starts in VASP's r²SCAN before it was relaxed, by 16 meV for each magnetic atom; longer and non-collinear orders weren't tried, and the real crystal's may differ", "in our DFT code's spheres, which differ from VASP's, its magnetic atoms nearest the interface have 4.0 to 4.1 µB on Mn, against 4.1 µB on Mn at the bare face; inside the slab they have 4.0 to 4.2 µB on Mn", "KMnF₃'s cells are counted as magnetic ones, and its slab's moments needn't cancel", "with spins started as in the bulk, the joined cell has 0.0 µB, and its parts 0.0"], "moments_of_the_structures_atoms_bohr_magnetons": [-0.0, 0.05, -0.0, -0.05, 4.0, 0.0, -0.0, -4.0, -0.0, 0.0, -0.0, 0.01, -0.0, -0.01, 4.05, -0.0, -0.0, -4.05, -0.0, -0.0, -0.0, 0.0, -0.0, -0.0, 4.17, 0.0, 0.0, -4.17, 0.0, 0.0, -0.0, -0.0, -0.0, -0.0, 4.15, 0.0, -0.0, -4.16, 0.0, 0.0, 0.0, -0.0, 0.0, 0.0, 4.02, 0.01, -0.01, -4.09, 0.01, 0.02, 0.0, 0.0, -0.0, -0.0, 0.0, 0.0, -0.0, -0.0, 0.0, 0.0, -0.0, 0.0, 0.0, -0.0, -0.0, 0.0, 0.0, 0.0, 0.0, 0.0, -0.0, -0.0, 0.0, 0.0, 0.0, 0.0, 0.0, -0.0, -0.0, 0.0, 0.0, 0.0, 0.0, 0.0, 0.0, 0.0, 0.0, 0.0, 0.0, 0.0, 0.0, -0.0, 0.0, 0.0, 0.0, 0.0, 0.0, -0.0, 0.0, 0.0, 0.0, -0.0, -0.0, 0.0, 0.0, 0.0, 0.0, -0.0, -0.0, 0.0, -0.0, 0.03, -0.03], "structure": {"cell_A": [[5.873, 0.0, 0.0], [0.0, 5.873, 0.0], [0.0, 0.0, 51.84]], "symbols": "K F K F Mn F F Mn F F K F K F Mn F F Mn F F K F K F Mn F F Mn F F K F K F Mn F F Mn F F K F K F Mn F F Mn F F O O Ga Zn O O Ga Ga O O Zn O O Ga Ga O O Zn O O Ga Ga O O Zn O O Ga Ga O O Zn O O Ga Ga O O Zn O O Ga Ga O O Zn O O Ga Ga O O Zn O O Ga Ga O O Zn Ga O O", "substrate_atoms": 50, "positions_from_the_learned_potential_A": [[0.0, 2.94, 6.81], [2.94, 2.94, 6.59], [2.94, 0.01, 6.81], [5.86, 0.0, 6.59], [2.94, 2.94, 8.54], [4.4, 1.47, 8.6], [4.41, 4.41, 8.6], [5.87, 5.87, 8.54], [1.47, 4.41, 8.59], [1.47, 1.47, 8.6], [2.93, 0.0, 10.58], [0.0, 5.87, 10.53], [5.87, 2.94, 10.59], [2.94, 2.94, 10.53], [0.0, 0.0, 12.51], [1.47, 4.4, 12.51], [1.47, 1.47, 12.51], [2.94, 2.94, 12.51], [4.4, 1.47, 12.51], [4.4, 4.4, 12.51], [0.0, 2.94, 14.58], [2.94, 2.94, 14.58], [2.94, 0.0, 14.58], [0.0, 0.0, 14.58], [2.94, 2.94, 16.66], [4.4, 1.47, 16.66], [4.4, 4.4, 16.66], [0.0, 0.0, 16.66], [1.47, 4.4, 16.66], [1.47, 1.47, 16.66], [2.94, 0.0, 18.74], [0.0, 0.0, 18.74], [0.0, 2.94, 18.74], [2.94, 2.94, 18.74], [0.0, 5.86, 20.74], [1.46, 4.42, 20.68], [1.46, 1.47, 20.75], [2.93, 2.95, 20.7], [4.42, 1.47, 20.71], [4.41, 4.42, 20.57], [5.75, 2.98, 22.55], [3.11, 3.19, 22.64], [3.04, 0.02, 22.54], [5.69, 5.56, 22.76], [2.58, 2.86, 24.54], [4.44, 1.55, 24.38], [5.44, 3.86, 25.66], [0.31, 0.02, 24.68], [1.89, 4.69, 24.55], [1.42, 1.5, 23.85], [1.51, 5.56, 45.25], [2.71, 2.47, 45.22], [2.27, 4.08, 44.88], [1.82, 1.17, 44.18], [0.07, 4.08, 43.08], [3.36, 4.19, 43.13], [4.76, 5.55, 42.87], [4.65, 2.68, 42.93], [3.43, 1.15, 42.87], [0.14, 1.2, 42.95], [1.7, 4.14, 41.95], [4.69, 2.53, 40.97], [4.73, 5.73, 40.94], [0.31, 1.22, 40.91], [3.24, 1.18, 40.89], [1.76, 5.74, 40.81], [1.77, 2.53, 40.81], [4.71, 4.12, 39.82], [3.1, 1.2, 38.91], [0.43, 1.19, 38.91], [1.77, 2.67, 38.82], [1.77, 5.6, 38.82], [0.43, 4.13, 38.72], [3.1, 4.14, 38.72], [4.7, 1.2, 37.77], [1.76, 5.47, 36.83], [1.77, 2.8, 36.83], [3.23, 4.13, 36.73], [0.3, 4.13, 36.73], [4.71, 2.8, 36.63], [4.7, 5.47, 36.63], [1.77, 1.2, 35.69], [0.16, 4.14, 34.74], [3.37, 4.13, 34.74], [4.7, 5.6, 34.64], [4.7, 2.67, 34.64], [3.37, 1.19, 34.55], [0.17, 1.2, 34.54], [1.77, 4.13, 33.6], [4.7, 2.53, 32.65], [4.71, 5.74, 32.65], [0.3, 1.2, 32.55], [3.23, 1.2, 32.56], [1.77, 5.74, 32.46], [1.76, 2.53, 32.46], [4.68, 4.14, 31.54], [3.1, 1.2, 30.55], [0.43, 1.19, 30.55], [1.74, 2.67, 30.5], [1.8, 5.61, 30.47], [0.43, 4.17, 30.44], [3.09, 4.12, 30.4], [4.71, 1.12, 29.37], [1.78, 5.43, 28.4], [1.69, 2.86, 28.55], [3.25, 4.05, 28.42], [0.23, 4.21, 28.5], [4.78, 2.78, 28.23], [4.62, 5.35, 28.31], [1.79, 1.27, 27.35], [4.8, 2.21, 26.28], [2.99, 2.47, 26.35], [0.22, 0.96, 26.33]], "relaxed_positions_A": [[0.0, 2.94, 6.81], [2.94, 2.94, 6.59], [2.94, 0.01, 6.81], [5.86, 0.0, 6.59], [2.94, 2.94, 8.54], [4.4, 1.47, 8.6], [4.41, 4.41, 8.6], [5.87, 5.87, 8.54], [1.47, 4.41, 8.59], [1.47, 1.47, 8.6], [2.93, 0.0, 10.58], [0.0, 5.87, 10.53], [5.87, 2.94, 10.59], [2.94, 2.94, 10.53], [0.0, 0.0, 12.51], [1.47, 4.4, 12.51], [1.47, 1.47, 12.51], [2.94, 2.94, 12.51], [4.4, 1.47, 12.51], [4.4, 4.4, 12.51], [0.0, 2.94, 14.58], [2.94, 2.94, 14.58], [2.94, 0.0, 14.58], [0.0, 0.0, 14.58], [2.94, 2.94, 16.66], [4.4, 1.47, 16.66], [4.4, 4.4, 16.66], [0.0, 0.0, 16.66], [1.47, 4.4, 16.66], [1.47, 1.47, 16.66], [2.94, 0.0, 18.74], [0.0, 0.0, 18.74], [0.0, 2.94, 18.74], [2.94, 2.94, 18.74], [-0.0, 5.84, 20.86], [1.46, 4.4, 20.78], [1.46, 1.45, 20.87], [2.93, 2.94, 20.81], [4.4, 1.45, 20.84], [4.41, 4.39, 20.63], [5.77, 2.92, 22.68], [3.15, 3.22, 22.85], [3.03, 0.02, 22.76], [5.66, 5.5, 22.99], [2.69, 2.86, 24.84], [4.53, 1.63, 24.71], [5.5, 3.96, 26.14], [0.25, 0.03, 25.02], [1.97, 4.76, 24.87], [1.42, 1.51, 24.1], [1.57, 5.69, 45.7], [2.78, 2.6, 45.67], [2.33, 4.21, 45.33], [1.88, 1.3, 44.63], [0.14, 4.21, 43.53], [3.42, 4.32, 43.58], [4.83, 5.68, 43.33], [4.72, 2.81, 43.39], [3.5, 1.28, 43.32], [0.2, 1.33, 43.41], [1.76, 4.27, 42.4], [4.76, 2.66, 41.42], [4.79, 5.86, 41.4], [0.37, 1.35, 41.36], [3.3, 1.31, 41.35], [1.83, 5.87, 41.27], [1.83, 2.66, 41.27], [4.77, 4.25, 40.28], [3.16, 1.33, 39.37], [0.49, 1.32, 39.37], [1.83, 2.8, 39.27], [1.83, 5.73, 39.27], [0.49, 4.26, 39.17], [3.16, 4.27, 39.17], [4.77, 1.33, 38.23], [1.82, 5.6, 37.28], [1.83, 2.93, 37.28], [3.3, 4.27, 37.18], [0.36, 4.27, 37.18], [4.77, 2.93, 37.09], [4.76, 5.6, 37.09], [1.83, 1.33, 36.14], [0.23, 4.27, 35.19], [3.43, 4.26, 35.19], [4.77, 5.73, 35.1], [4.77, 2.8, 35.1], [3.43, 1.32, 35.0], [0.23, 1.33, 35.0], [1.83, 4.26, 34.05], [4.76, 2.66, 33.11], [4.77, 5.87, 33.11], [0.36, 1.33, 33.01], [3.3, 1.33, 33.01], [1.83, 5.87, 32.92], [1.82, 2.66, 32.91], [4.76, 4.27, 31.99], [3.17, 1.33, 31.01], [0.49, 1.32, 31.01], [1.8, 2.8, 30.94], [1.85, 5.74, 30.92], [0.5, 4.3, 30.88], [3.15, 4.25, 30.87], [4.77, 1.26, 29.83], [1.85, 5.57, 28.88], [1.78, 2.99, 28.99], [3.33, 4.2, 28.91], [0.3, 4.34, 28.94], [4.84, 2.92, 28.69], [4.7, 5.49, 28.78], [1.86, 1.37, 27.78], [4.88, 2.3, 26.75], [3.08, 2.44, 26.74], [0.3, 1.08, 26.75]], "largest_force_eV_per_A": 0.053}, "notes_on_the_results": {"warnings": ["ZnGa₂O₄'s bare levels, and so the dipole, are those of its partly filled plane, and may be far from a real surface's. So may the line-up, where the crystals hardly bond.", "The joined cell has rearranged, moving an atom of F in KMnF₃ by 1.7 Å, and another search could end elsewhere.", "The crystals have begun to react or mix, and the values include that. These atoms have lost at least half of their shortest bonds to their own crystal, and are bonded to the other: 1 F of KMnF₃ (from Mn to Ga)."]}, "run_times": ["structure search with the learned potential PET-MAD and D3 (113 atoms): 564 s on 16 vCPUs (AMD EPYC).", "r²SCAN+rVV10 potentials and edges of a bulk crystal in our DFT code, 2 runs (10 to 14 atoms): 4 to 7 s each on 16 vCPUs (AMD EPYC).", "HSE06 band edges of a bulk crystal in our DFT code, 2 runs (10 to 14 atoms): 18 to 36 s each on 16 vCPUs (Intel Xeon).", "r²SCAN+rVV10 relaxation of a slab in our DFT code, 8 runs (50 to 113 atoms): 158 to 3,799 s each on 16 vCPUs (AMD EPYC, Intel Xeon).", "r²SCAN+rVV10 single point of a slab in our DFT code, 7 runs (50 to 113 atoms): 36 to 552 s each on 16 vCPUs (Intel Xeon)."]}